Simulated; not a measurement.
{"formula": "InSnP14", "space_group": "Pnma", "property": "orbital make-up of the electronic states", "method": {"name": "r²SCAN, with Löwdin's projections of the states", "program": "our DFT code", "known_error": "In our tests on 61 crystals, our DFT code and VASP agreed within 0.05 eV on a centre and 1 point on a share nine times in ten, but another choice of orbitals often changes a share by 10 to 60% of itself, and typically moves a centre by 0.1 eV, or by 0.3 for an early metal's d and 0.7 for a metal's p."}, "notes": ["Our DFT code projects the states on free atoms' orbitals, made orthogonal by Löwdin's method, and our own script averages over energy, so counts and shares are approximate.", "A shell's centre is the mean energy of the middle 80% of its filled states, over all its element's atoms, and its marks are the means around their 10% and 90% points. Its count includes its share of the bonds, so a formally empty shell has one too.", "Energies are from the Fermi level, and states are counted down to −17 eV. A shell may have gaps between its marks, so its centre is a mean and needn't be a level. Weight in a distant band can pull a mark far out, and the centre too.", "Densities of states are of both spins, and are converged to about 5%, except beside narrow peaks and in dips. Those at the Fermi level are averaged over about 0.1 eV, so beside a steep edge they take in its tail.", "The rest of the states lies in shells that aren't named, such as most elements' outer s, or in no orbital, as between the atoms.", "These states are calculated without spin–orbit coupling, which would split In 5p and Sn 5p."], "values": {"filled_shells": {"In 5s": {"electrons_per_atom": 1.2, "centre_eV": -6.95, "lower_mark_eV": -11.5, "upper_mark_eV": -1.9}, "In 5p": {"electrons_per_atom": 1.6, "centre_eV": -5.92, "lower_mark_eV": null, "upper_mark_eV": -2.6}, "Sn 5s": {"electrons_per_atom": 1.8, "centre_eV": -6.92, "lower_mark_eV": -10.6, "upper_mark_eV": -2.5}, "Sn 5p": {"electrons_per_atom": 2.0, "centre_eV": -4.36, "lower_mark_eV": -10.7, "upper_mark_eV": -1.9}, "P 3p": {"electrons_per_atom": 3.4, "centre_eV": -5.41, "lower_mark_eV": -11.3, "upper_mark_eV": -2.6}}, "states_at_the_fermi_level_per_eV_per_atom": 0.34, "mean_states_per_eV_per_atom_in_ranges_from_the_fermi_level": {"−1.5 to 0 eV": 0.042, "−0.3 to 0 eV": 0.2, "0 to 0.3 eV": 0.35, "0 to 1.5 eV": 0.59}, "shares_at_the_fermi_level_percent": {"P 3p": 59, "In 5s": 9, "Sn 5p": 7, "In 5p": 4, "the rest": 21}, "states_at_the_fermi_level_per_eV_per_atom_of_its_element": {"In 5s": 0.49, "In 5p": 0.22, "Sn 5s": 0.012, "Sn 5p": 0.37, "P 3p": 0.23}}, "structure": {"cell": {"a": 13.204, "b": 9.806, "c": 11.081}, "sites": [["In", "4c", 0.1816, 0.25, 0.0065], ["Sn", "4c", 0.3368, 0.25, 0.4136], ["P", "4c", 0.0288, 0.25, 0.162], ["P", "4c", 0.0897, 0.25, 0.6098], ["P", "4c", 0.33, 0.25, 0.1651], ["P", "4c", 0.4492, 0.25, 0.7779], ["P", "8d", 0.0288, 0.5772, 0.1501], ["P", "8d", 0.0619, 0.0807, 0.2892], ["P", "8d", 0.0791, 0.5785, 0.5926], ["P", "8d", 0.135, 0.0433, 0.8674], ["P", "8d", 0.1799, 0.0761, 0.6787]], "relaxed_in": "r²SCAN", "starting_structure": "a guess, made by putting other elements into another crystal's structure, and relaxing or resizing it with learned potentials"}, "ground_state": {"method": "r²SCAN", "program": "our DFT code", "energy_above_hull_meV_per_atom": 50, "magnetic_order": "none"}, "notes_on_the_results": {"notes": ["Part of In 5p lies far down, among the s bands, which pull its lower mark down to −14.1 eV, so that isn't given as a value.", "Within 1.5 eV of the Fermi level the density of states, per eV and atom and averaged over about 0.1 eV, is highest (0.77) at +1.45 eV. Unaveraged, it is under 0.002, as in a gap or a very light band, from about −1.68 to −0.38 eV.", "The remaining notes are on the crystal's structure and ground state.", "The ground state's Fermi level lies about 0.4 eV above a gap of about 1.3 eV, with 4 electrons between them for every 64 atoms."]}, "run_times": {"this_property": ["Our DFT code, r²SCAN single point with density of states (64 atoms, 48 k-points, 210-point k-mesh for the density of states): 4.5 min on 16 vCPUs (AMD EPYC)."]}}